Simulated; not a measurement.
{"formula": "Sr2Ag7", "space_group": "Cmcm", "property": "Bader charges", "method": {"name": "r²SCAN, with Bader's analysis of the density", "program": "our DFT code", "known_error": "In our tests on over 100 crystals, our DFT code's and VASP's mean charges of an element differed by 0.01 e in the median, and by about 0.3 e at most, in perchlorates, where our DFT code's match a calculation with all the electrons."}, "notes": ["Sites are numbered by element in the order of the structure's list, and are given only where an element's atoms differ by 0.05 e or more.", "A Bader charge is not an oxidation state: in a salt it's usually smaller, and in an alloy it also counts how the atoms share the space.", "Our own script averages the atoms' charges, and gives any maximum of the density on a bond between two like atoms of a non-metal or metalloid to those atoms.", "Electrons between the atoms, as in an electride, count as an atom's unless the density has a maximum there."], "values": {"mean_charges_e": {"Sr": 1.36, "Ag": -0.39}, "charges_of_unlike_sites_e": {"Ag1": -0.34, "Ag2": -0.35, "Ag3": -0.42}, "mean_basin_volumes_Å3": {"Sr": 19.2, "Ag": 22.6}}, "structure": {"cell": {"a": 9.719, "b": 5.663, "c": 14.304}, "sites": [["Sr", "8f", 0, 0.1734, 0.1129], ["Ag", "4c", 0, 0.6639, 0.25], ["Ag", "8g", 0.2489, 0.9125, 0.25], ["Ag", "16h", 0.1708, 0.3388, 0.5781]], "relaxed_in": "r²SCAN", "starting_structure": "a guess, made by putting other elements into another crystal's structure, and relaxing or resizing it with learned potentials"}, "ground_state": {"method": "r²SCAN", "program": "our DFT code", "energy_above_hull_meV_per_atom": 20, "magnetic_order": "none"}, "run_times": {"this_property": ["Our DFT code, r²SCAN single point with Bader charges (18 atoms, 252 k-points): 32 s on 16 vCPUs (Intel Xeon)."]}}